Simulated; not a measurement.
{"property": "nucleation of a metal on a surface: a small cluster, flat against heaped", "metal": "Nb", "atoms": 5, "substrate": "bare GaN(10-10)", "series": ["Nb clusters on bare GaN(10-10), by the number of atoms", "Clusters of 5 atoms on bare GaN(10-10), by the metal", "Clusters of 5 Nb atoms, by the substrate"], "slab": "The slab was cut from the bulk crystal, with 4 bilayers and a bare, relaxed back. The lowest 2 are held. Its cell has 96 atoms.", "method": "Plane-wave PAW DFT, with a dipole correction, a 2×2 k-mesh and 0.03 eV of Gaussian smearing, from which the energies are extrapolated to none. r²SCAN+rVV10 (cutoff 510 eV) chose the structures. PBEsol (510 eV) and rev-vdW-DF2 (510 eV) relaxed those again wherever they give a value, with no wider search. All are on r²SCAN+rVV10's lattice. In the DFT code each final energy had a search for lower electronic states with collinear spins, which doesn't try every magnetic order. There is no spin–orbit, zero-point or thermal term, and no vibrations were calculated. The free atom is in each method's lowest state, which needn't be the real atom's.", "search": "The learned potentials PET-MAD-S v1.6.0 and PET-OMat-S v1.0.0 (with D3) and a third one relaxed 510 random, grown and altered starts, and any that split or came within 4.3 Å of its periodic image was dropped. r²SCAN+rVV10 at 450 eV on a 1×1 k-mesh shifted off Γ began to relax 21 of their low structures, and went on with 8, of which 3 had the full settings. A potential also chose some of the relaxations' steps, but every structure here ends on DFT's own forces (at most 0.06 eV/Å, or 0.08 in the other relaxed methods).", "definitions": "A cluster is heaped if an atom sits on top of others, or stands over 1.2 Å above one and clearly further from the slab, so an upright one counts. Any other is called flat, and can be tilted, puckered or even three-dimensional. Either may be a saddle. One under which a bond of the slab has parted counts apart, as reacted. Reactions, alloying and defects weren't searched for. But for their difference, the energies are of the lower of flat and heaped, and a positive binding is a gain.", "known_errors": "This method missed our own marks against measurements. In r²SCAN+rVV10, dimers' binding on metals had a median error of 47% (0.09 eV; always guessing the measured median gives 34%), too strong in 6 of 14, with the right sign in 10 of 11 changes over 0.1 eV. Lone atoms' binding, nearly all on metals, had a median error of 26% (0.53 eV; always guessing the measured median gives 15%), too strong in 21 of 26, with the right sign in 48 of 62 changes over 0.1 eV. Whether the flat cluster of six is the lower gave the observed wetting in 50 of 59 pairs, and wrongly said 'wets' in 9 and 'does not wet' in 0, while guessing that metals alone are wetted gets 50. No nitride, silica or passivated face was among these. A search of twice the effort from another seed, on 25 random pairs of this sort, ended over 0.1 eV lower for 8 of 129 structures and as much higher for 1 (by at most 1.2 eV, or 11% of that one's binding against free atoms). It found 6 forms that the first hadn't, and missed 3. With a denser mesh (and a metal one layer thicker) or a wider sheet, the binding per atom of 12 clusters of four against free atoms moved by at most 0.09 eV (2%). Heaped less flat moved by at most 0.11 eV (10% of its mean size), but for one case whose new search missed the lowest heap, by 2.0 eV.", "doubts": ["Some of these results are doubtful; see the notes after them."], "energies_eV": {"heaped less flat, for the whole cluster (positive if flat is lower)": {"r²SCAN+rVV10": 0.92, "PBEsol": 0.75, "rev-vdW-DF2": 0.79}, "binding per atom, against lone adatoms": {"r²SCAN+rVV10": 0.55, "PBEsol": 0.64, "rev-vdW-DF2": 0.44}, "binding of the last atom, against a lone adatom": {"r²SCAN+rVV10": 0.79, "PBEsol": 0.9, "rev-vdW-DF2": 0.68}, "energy per atom over the bulk metal": {"r²SCAN+rVV10": 1.45, "PBEsol": 1.62, "rev-vdW-DF2": 1.44}, "binding per atom, against free atoms": {"r²SCAN+rVV10": 5.31, "PBEsol": 6.09, "rev-vdW-DF2": 5.91}, "binding against two clusters, of 3 and 2 atoms": {"r²SCAN+rVV10": 1.77, "PBEsol": 1.68, "rev-vdW-DF2": 1.51}}, "agreement_on_the_sign": {"heaped less flat, for the whole cluster (positive if flat is lower)": "all 3 methods agree", "binding per atom, against lone adatoms": "all 3 methods agree"}, "structures_in_r²SCAN+rVV10": {"surface_cell_ang": [[10.85, 0.0], [-4.94, 9.09]], "flat": {"shape": "planar", "raised_atoms": 0, "distances_between_neighbours_ang": [2.48, 2.51, 2.8, 2.8, 2.82, 2.82], "each_atom's_nearest_in_the_slab_ang": ["Ga 2.77, Ga 2.78", "N 1.93", "N 1.93", "N 1.94", "N 1.94"], "heights_over_the_clean_slab's_highest_atom_but_H_ang": [2.47, 1.79, 1.79, 1.84, 1.84], "largest_move_of_a_slab_atom_but_H_ang": 0.65, "bader_charge_e": 2.81, "atoms'_Hirshfeld_moments_muB": [0.5, 0.4, 0.3, 0.3, 0.3], "moment_of_the_cell_muB": 2.0, "work_function_eV": 3.35, "binding_within_the_cluster_lifted_off_and_frozen_eV": 11.36, "binding_of_that_frozen_cluster_to_the_slab_eV": 15.2, "distance_to_its_periodic_image_ang": 5.5, "atoms_from_its_middle_ang": ["Nb -0.01 0.02 0.52", "Nb -2.25 1.54 -0.15", "Nb -0.05 2.74 -0.16", "Nb 0.07 -2.73 -0.11", "Nb 2.25 -1.55 -0.10"], "nearest_slab_atoms_ang": ["N 0.29 2.75 -2.05", "N -2.46 1.25 -2.05", "N -0.01 -3.22 -1.99", "N 2.70 -1.75 -1.98", "Ga 1.22 0.88 -1.80", "Ga -1.41 -0.54 -1.81", "Ga 1.01 -5.10 -1.63", "Ga 3.73 -3.62 -1.63", "Ga -1.42 2.62 -2.94", "Ga 1.06 -1.94 -2.96", "Ga -1.76 -3.50 -2.80", "Ga 1.43 4.14 -2.81", "Ga 3.90 -0.43 -2.80", "Ga -4.25 1.06 -2.81"]}, "heaped": {"shape": "three-dimensional", "raised_atoms": 1, "distances_between_neighbours_ang": [2.33, 2.48, 2.75, 2.76, 2.83, 2.83, 3.32], "each_atom's_nearest_in_the_slab_ang": ["N 1.91, N 1.91", "N 2.02", "N 2.02", "Ga 4.45", "Ga 2.77, Ga 2.77"], "heights_over_the_clean_slab's_highest_atom_but_H_ang": [1.31, 1.86, 1.86, 4.14, 2.4], "largest_move_of_a_slab_atom_but_H_ang": 0.75, "bader_charge_e": 2.92, "atoms'_Hirshfeld_moments_muB": [-0.2, 0.2, 0.2, 1.1, -0.4], "moment_of_the_cell_muB": 1.0, "highest_filled_and_lowest_empty_level_on_the_mesh_from_the_vacuum_eV": [-3.94, -3.41], "binding_within_the_cluster_lifted_off_and_frozen_eV": 12.06, "binding_of_that_frozen_cluster_to_the_slab_eV": 13.59, "distance_to_its_periodic_image_ang": 4.9, "atoms_from_its_middle_ang": ["Nb 1.82 -3.35 -1.00", "Nb -1.95 1.00 -0.46", "Nb 0.23 2.18 -0.46", "Nb -0.42 0.77 1.82", "Nb 0.33 -0.60 0.09"], "nearest_slab_atoms_ang": ["N 0.35 -3.68 -2.18", "N 2.90 -2.30 -2.18", "N 0.58 2.25 -2.44", "N -2.20 0.74 -2.44", "Ga 1.30 -2.40 -3.38", "Ga 1.42 -5.85 -2.03", "Ga 4.13 -4.38 -2.03", "Ga 1.48 0.47 -2.18", "Ga -1.20 -0.99 -2.18", "Ga -1.10 2.02 -3.35", "N 2.93 -5.39 -3.26"]}}, "lone_adatom": {"binding_against_the_free_atom_eV": {"r²SCAN+rVV10": 4.76, "PBEsol": 5.44, "rev-vdW-DF2": 5.47}, "in_r²SCAN+rVV10": {"each_atom's_nearest_in_the_slab_ang": ["N 1.93, N 1.94"], "heights_over_the_clean_slab's_highest_atom_but_H_ang": [1.26], "largest_move_of_a_slab_atom_but_H_ang": 0.72, "bader_charge_e": 1.48, "atoms'_Hirshfeld_moments_muB": [0.9], "moment_of_the_cell_muB": 1.0, "highest_filled_and_lowest_empty_level_on_the_mesh_from_the_vacuum_eV": [-4.5, -3.52]}}, "free_atom's_unpaired_electrons": {"r²SCAN+rVV10": 5.0, "PBEsol": 5.0, "rev-vdW-DF2": 5.0, "HSE06+D3(BJ)": 5.0}, "bulk_metal_cohesive_energy_eV": {"r²SCAN+rVV10": 6.76, "PBEsol": 7.7, "rev-vdW-DF2": 7.34}, "clean_slab_in_r²SCAN+rVV10": {"band_edges_from_the_vacuum_on_a_2x2_mesh_through_Gamma_eV": [-5.87, -3.91]}, "other_runs": "Those of the lone adatom, the clean slab and the other references are in this pair's record of two atoms, and each smaller cluster's in its own.", "notes_on_the_results": {"doubts": ["The lone adatom is only metastable. A separate search found one that stretches or opens a bond of the surface, and is more strongly bound by 1.34 eV in r²SCAN+rVV10 (22% of its binding).", "With 5 Nb a learned potential gave a lower structure that came too near its periodic image, such as an endless chain, so a larger cell may hold a lower and longer shape.", "With 2 Nb a reacted structure lies lower in r²SCAN+rVV10, so the intact ones that the energies use are only metastable.", "The program questioned the state or energy of the heaped cluster in r²SCAN+rVV10 (unconfirmed_state), the free atom in PBEsol (fractionally_occupied_shell) and the free atom in rev-vdW-DF2 (fractionally_occupied_shell)."]}, "run_times": ["relaxations with a learned potential, and not DFT, 5 runs (101 atoms): 1 to 23 s each on one shared H100.", "search for a cluster's structures on the learned potential PET-MAD-S v1.6.0 (101 atoms): 714 s on 8 vCPUs (AMD EPYC).", "search for a cluster's structures on the learned potential PET-OMat-S v1.0.0 (101 atoms): 431 s on 8 vCPUs (Intel Xeon).", "r²SCAN+rVV10 points of a first look at a cluster, in the DFT code, 11 runs (101 atoms): 15 to 21 s each on one H100.", "r²SCAN+rVV10 points of a first look at a cluster (first steps chosen on PET-MAD-S v1.6.0, corrected to them), in the DFT code, 5 runs (101 atoms): 26 to 31 s each on one H100.", "r²SCAN+rVV10 points of a first look at a cluster (first steps chosen on PET-OMat-S v1.0.0, corrected to them), in the DFT code, 5 runs (101 atoms): 22 to 25 s each on one H100.", "r²SCAN+rVV10 points that relax a cluster (first steps chosen on PET-OMat-S v1.0.0, corrected to them), in the DFT code, 4 runs (101 atoms): 22 to 42 s each on one H100.", "r²SCAN+rVV10 points that relax a cluster (first steps chosen on PET-MAD-S v1.6.0, corrected to them), in the DFT code, 2 runs (101 atoms): 17 to 33 s each on one H100.", "r²SCAN+rVV10 points that relax a cluster, in the DFT code, 2 runs (101 atoms): 14 to 16 s each on one H100.", "r²SCAN+rVV10 points that relax a cluster, with the search for lower states (first steps chosen on PET-OMat-S v1.0.0, corrected to them), in the DFT code (101 atoms): 89 s on one H100.", "r²SCAN+rVV10 points that relax a cluster, with the search for lower states (first steps chosen on PET-MAD-S v1.6.0, corrected to them), in the DFT code, 2 runs (101 atoms): 84 to 97 s each on one H100.", "PBEsol points that relax a cluster, with the search for lower states (first steps chosen on PET-MAD-S v1.6.0, corrected to them), in the DFT code, 2 runs (101 atoms): 35 to 38 s each on one H100.", "rev-vdW-DF2 points that relax a cluster, with the search for lower states (first steps chosen on PET-MAD-S v1.6.0, corrected to them), in the DFT code, 2 runs (101 atoms): 36 to 39 s each on one H100.", "r²SCAN+rVV10 single points of a cluster lifted off its slab, with the search for lower states, in the DFT code, 2 runs (5 atoms): 23 to 42 s each on one H100."]}